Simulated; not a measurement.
{"property": "segregation of a dopant, solute or vacancy to a planar fault", "host": "Ta", "host_structure": "bcc", "fault": "top of the slip by 1/2[1 -1 1] on (1 1 0)", "guest": "W on a site of Ta", "series": ["Guests on sites of Ta at the top of the slip by 1/2[1 -1 1] on (1 1 0) in bcc Ta"], "definition": "A segregation energy is that of the cell with the guest at a site, less that with it at the reference, 10.6 Å from the fault's middle. A negative one means that the fault binds the guest. The crystal has slipped by 0.50 of the vector, where its energy is highest, so a negative one lowers the barrier to slip.", "method": "r²SCAN, with plane waves and PAW, in a fixed periodic cell of 108 sites, in which the faults lie 21 Å apart and the guest 9.3 Å from its images. The learned potential PET-MAD, which knows no charge, relaxed 15 starts, with the guest or its neighbours pushed off each site. r²SCAN relaxed every atom, from each ideal site, keeping each start's symmetry, with each atomic plane's centre held sideways. The plane waves faded out smoothly about a cutoff of 330 eV, with Gaussian smearing of 0.2 eV, and energies are taken to zero width. It was relaxed on 4×3×1 k-points, and its energy is on 7×6×2 (generalised). The DFT code's search for lower electronic states ran on each final structure, on the coarser mesh, and included magnetic ones. PBEsol and RPBE repeated the main sites as single points on r²SCAN's structures, at 330 and 330 eV. The structures were scaled by 0.993 for PBEsol and 1.010 for RPBE, which brings the pure host to that functional's own volume. There is no spin–orbit coupling, and no vibration or temperature. Neighbours are listed out to 3.49 Å, or to 1.22 times the nearest one's distance if that is more.", "known_errors": "These segregation energies haven't been checked against measurements. Wider or longer cells, or denser k-meshes, moved the energies of ten substitutional solutes in nonmagnetic elemental metals by 0.005 eV (5%) on average, and at most by 0.02. Larger cells weren't tried in compounds. A search with three times the starts and no symmetry changed one of 13 cases drawn at random, none of them an interstitial, by over 0.01 eV. That was Ni in TiN, by 0.06, which can leave its site in several directions. A metal's expansion is an estimate, corrected by the finer mesh's stress and a guessed stiffness, and can differ by 0.05 Å from its relaxed structure's.", "segregation_energy_on_the_site_nearest_the_fault's_middle_eV": {"r2SCAN": 0.219, "PBEsol": 0.212, "RPBE": 0.196}, "agreement": "The methods agree on the sign. They span 0.023, or 11% of their mean size.", "lowest_site_near_the_fault": {"height_ang": -5.91, "segregation_energy_eV": {"r2SCAN": -0.002, "PBEsol": -0.002, "RPBE": -0.002}}, "sites": [{"height_ang": -1.24, "segregation_energy_eV": {"r2SCAN": 0.219, "PBEsol": 0.212, "RPBE": 0.196}, "r2SCAN": {"without_the_guest": {"neighbours_ang": "6 Ta at 2.863, 2 Ta at 2.870, 2 Ta at 3.305, 2 Ta at 3.312", "bader_charge_e": -0.02}, "neighbours_ang": "2 Ta at 2.762, 2 Ta at 2.827, 2 Ta at 2.835, 2 Ta at 2.850, 2 Ta at 3.311, 2 Ta at 3.335", "move_off_the_site_ang": 0.03, "bader_charge_e": -0.93, "segregation_on_the_coarser_mesh_eV": 0.223}}, {"height_ang": -3.59, "segregation_energy_eV": {"r2SCAN": 0.06, "PBEsol": 0.056, "RPBE": 0.052}, "r2SCAN": {"without_the_guest": {"neighbours_ang": "2 Ta at 2.848, 4 Ta at 2.862, 2 Ta at 2.870, 2 Ta at 3.292, 2 Ta at 3.305, 2 Ta at 3.312", "bader_charge_e": 0.02}, "neighbours_ang": "2 Ta at 2.796, 2 Ta at 2.814, 4 Ta at 2.820, 2 Ta at 3.313, 2 Ta at 3.329, 2 Ta at 3.333", "move_off_the_site_ang": 0.0, "bader_charge_e": -0.91, "segregation_on_the_coarser_mesh_eV": 0.06}}, {"height_ang": -5.91, "segregation_energy_eV": {"r2SCAN": -0.002, "PBEsol": -0.002, "RPBE": -0.002}, "r2SCAN": {"without_the_guest": {"neighbours_ang": "2 Ta at 2.848, 4 Ta at 2.862, 2 Ta at 2.867, 2 Ta at 3.292, 4 Ta at 3.307", "bader_charge_e": 0.01}, "neighbours_ang": "2 Ta at 2.798, 6 Ta at 2.815, 2 Ta at 3.314, 4 Ta at 3.328", "move_off_the_site_ang": 0.0, "bader_charge_e": -0.93, "segregation_on_the_coarser_mesh_eV": -0.002}}, {"height_ang": -8.25, "segregation_energy_eV": {"r2SCAN": 0.004}, "r2SCAN": {"without_the_guest": {"neighbours_ang": "6 Ta at 2.862, 2 Ta at 2.867, 6 Ta at 3.306", "bader_charge_e": 0.0}, "neighbours_ang": "7 Ta at 2.812, 1 Ta at 2.816, 6 Ta at 3.329", "move_off_the_site_ang": 0.0, "bader_charge_e": -0.94, "segregation_on_the_coarser_mesh_eV": 0.006}}, {"height_ang": -10.59, "role": "the reference", "stands_at_eV": 0.0, "r2SCAN": {"without_the_guest": {"neighbours_ang": "8 Ta at 2.862, 6 Ta at 3.305", "bader_charge_e": 0.0}, "neighbours_ang": "8 Ta at 2.811, 6 Ta at 3.329", "move_off_the_site_ang": 0.0, "bader_charge_e": -0.94}}], "change_in_the_fault's_energy_for_each_percent_of_those_sites_mJ_per_m2": {"about": "It's an estimate for dilute guests spread at random, with no segregation. One part sums the energies on the 6 atomic planes of Ta nearest the fault, and is uncertain by about 0.6, from the reference alone. The other is from the fault's own stress, as each per cent changes the lattice by −0.045%, taken as alike along all axes.", "r2SCAN": 10.9, "its_parts": {"from_the_sites": 11.5, "from_the_lattice": -0.5}}, "relaxation_volume_at_the_reference_from_the_cell's_pressure_r2SCAN_ang3": -2.5, "clean_fault_r2SCAN": {"energy_mJ_per_m2": 765, "expansion_along_the_normal_ang": 0.14, "volume_for_each_site_ang3": 18.17}, "perfect_crystal_r2SCAN": {"space_group": "Im-3m (229)", "unstrained_cell_to_which_the_indices_refer": {"a_ang": 3.305, "b_ang": 3.305, "c_ang": 3.305, "alpha": 90.0, "beta": 90.0, "gamma": 90.0}, "bulk_modulus_at_fixed_shape_and_sites_GPa": 200}, "structures_r2SCAN": {"about": "The atoms are those nearest the guest, in Å from it, with z along the fault's normal.", "cell_ang": [[7.633, -5.397, 0.0], [1.908, 10.794, 0.0], [-1.431, 0.0, 21.175]], "at_a_height_of_-1.24_ang": ["W 0.000 0.000 0.000", "Ta -0.938 2.596 0.024", "Ta 0.935 -2.600 0.025", "Ta 0.946 1.338 -2.302", "Ta -0.948 -1.343 -2.302", "Ta 2.834 0.018 0.009", "Ta -2.835 -0.023 0.008", "Ta -1.408 0.000 2.476", "Ta 1.409 -0.007 2.478", "Ta -1.915 1.348 -2.341", "Ta 1.914 -1.352 -2.340", "Ta 1.921 2.724 0.032", "Ta -1.922 -2.728 0.033", "Ta 0.477 2.714 2.508", "Ta -0.478 -2.722 2.510", "Ta 2.382 -2.715 2.500", "Ta -2.385 2.713 2.500", "Ta 0.000 -0.003 -4.640", "Ta 0.002 4.039 -2.318", "Ta -0.003 -4.043 -2.317", "Ta 3.815 1.350 -2.316", "Ta -3.816 -1.355 -2.316", "Ta -3.818 2.695 0.024", "Ta -4.274 -0.001 2.498", "Ta 3.337 2.687 2.512", "Ta -3.340 -2.691 2.512", "Ta -0.478 1.349 4.846", "Ta 0.478 -1.354 4.846"], "at_the_reference": ["W 0.000 0.000 0.000", "Ta 2.810 -0.004 0.000", "Ta -2.810 0.004 0.000", "Ta -0.940 2.650 0.000", "Ta 0.938 1.327 2.294", "Ta -0.938 -1.327 -2.294", "Ta 0.940 -2.650 0.000", "Ta 0.938 1.327 -2.294", "Ta -0.938 -1.327 2.294", "Ta -1.921 1.359 2.353", "Ta -1.922 1.359 -2.353", "Ta 1.922 -1.359 2.353", "Ta 1.921 -1.359 -2.353", "Ta 1.923 2.719 0.000", "Ta -1.923 -2.719 0.000", "Ta -0.001 4.042 2.331", "Ta -0.001 4.043 -2.331", "Ta 3.811 1.348 2.330", "Ta 3.812 1.347 -2.330", "Ta -3.812 -1.347 2.330", "Ta -3.811 -1.348 -2.330", "Ta 0.001 -4.043 2.331", "Ta 0.001 -4.042 -2.331", "Ta 0.000 0.000 -4.669", "Ta 0.000 0.000 4.669", "Ta 3.816 -2.699 0.000"]}, "run_times": ["r²SCAN relaxation of the perfect crystal, in the DFT code (1 atoms): 18 s on 8 vCPUs (AMD EPYC).", "r²SCAN single points of the perfect crystal, in the DFT code (9 atoms): 131 s on 8 vCPUs (AMD EPYC).", "r²SCAN relaxations and single points along a slip, in the DFT code (9 atoms): 742 s on 16 vCPUs (AMD EPYC).", "a search of a guest's sites and forms on the learned potential PET-MAD (108 atoms): 49 s on 16 vCPUs (AMD EPYC).", "r²SCAN runs of the wide cell without a guest, in the DFT code, 2 runs (108 atoms): 402 to 974 s each on 16 vCPUs (AMD EPYC).", "r²SCAN relaxation and single point of a guest at one site, in the DFT code, 5 runs (108 atoms): 2,088 to 6,362 s each on 16 vCPUs (AMD EPYC, AMD EPYC 9755, Intel Xeon, Intel Xeon Platinum 8488C).", "PBEsol search for the perfect crystal's volume, in the DFT code (1 atoms): 7 s on 8 vCPUs (AMD EPYC).", "PBEsol single points on r²SCAN's structures, in the DFT code, 4 runs (108 atoms): 971 to 1,805 s each on 16 vCPUs (AMD EPYC, AMD EPYC 9755, Intel Xeon 6975P-C).", "RPBE search for the perfect crystal's volume, in the DFT code (1 atoms): 6 s on 8 vCPUs (AMD EPYC).", "RPBE single points on r²SCAN's structures, in the DFT code, 4 runs (108 atoms): 1,233 to 1,643 s each on 16 vCPUs (AMD EPYC, AMD EPYC 9755, Intel Xeon)."]}